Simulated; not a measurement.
{"formula": "Fr2AgAsS4", "space_group": "P-1", "property": "relaxed structure and formation energy", "method": {"name": "r²SCAN+rVV10", "program": "dft", "known_error": "On compounds with a large volume per atom in our tests, it missed measured formation enthalpies by 0.06 eV per atom and volumes by 1.7% on average."}, "notes": ["The values with spin–orbit coupling rest on a further run, with no atom moved. All the others leave it out.", "The hull is built from a list of measured and predicted phases of these elements, in the same method. Most of those were relaxed by a learned potential and then loosely by DFT, which in a few left the potential's cell as it was.", "A label such as Fr1 counts that element's sites, in the structure's order.", "Our list of phases has no other structure of this formula, so none was compared.", "Nearly all the compounds of Fr from which the hull is built are copies of like elements' compounds, so a missing competing phase is likelier than usual.", "Francium has no stable isotope, so this crystal is radioactive.", "r²SCAN+rVV10 puts Cu's and Ag's filled d levels too high, so such a compound's gap is typically 0.6 to 1.1 eV too narrow, and can close."], "structure": {"cell": {"a": 6.818, "b": 7.262, "c": 11.018, "alpha": 74.45, "beta": 75.81, "gamma": 71.45}, "sites": [["Fr", "2i", 0.2206, 0.2509, 0.0964], ["Fr", "2i", 0.2624, 0.0112, 0.6918], ["Ag", "2i", 0.1345, 0.5809, 0.5797], ["As", "2i", 0.3576, 0.6303, 0.2707], ["S", "2i", 0.2448, 0.8516, 0.3901], ["S", "2i", 0.2385, 0.7467, 0.0933], ["S", "2i", 0.2595, 0.3648, 0.3838], ["S", "2i", 0.2986, 0.4558, 0.772]], "relaxed_in": "r²SCAN+rVV10", "before_relaxation": {"source": "a guess, made by putting other elements into another crystal's structure, with its cell estimated from like compounds, by learned potentials and a fit to DFT's volumes", "space_group": "P-1", "cell": {"a": 6.943, "b": 7.359, "c": 11.374, "alpha": 73.27, "beta": 74.42, "gamma": 71.06}, "sites": [["Fr", "2i", 0.2304, 0.2626, 0.098], ["Fr", "2i", 0.2554, 0.0098, 0.6861], ["Ag", "2i", 0.1355, 0.5746, 0.5743], ["As", "2i", 0.3696, 0.6357, 0.2705], ["S", "2i", 0.2513, 0.8546, 0.3893], ["S", "2i", 0.2522, 0.7592, 0.0963], ["S", "2i", 0.2664, 0.367, 0.3788], ["S", "2i", 0.2853, 0.4484, 0.7712]]}}, "values": {"formation_energy_eV_per_atom": -0.765, "energy_above_hull_meV_per_atom": 0, "band_gap_eV": 1.87, "gap_is_direct": false, "least_direct_gap_eV": 1.95, "density_g_per_cm3": 5.13, "volume_Å3_per_atom": 30.66, "magnetic_order": "none", "formation_energy_with_spin_orbit_eV_per_atom": -0.766, "band_gap_with_spin_orbit_eV": 1.85, "least_direct_gap_with_spin_orbit_eV": 1.95, "dimensions_of_bonding": 3, "is_polar": false, "nearest_neighbours_Å": {"As–S": 2.16, "Ag–S": 2.46, "Fr–S": 3.46}, "neighbours": {"Fr1": "8 S at 3.46 to 4.16 Å and 1 Ag at 4.04 Å", "Fr2": "9 S (8 at 3.55 to 3.85 and 1 at 4.31 Å), 2 Ag at 3.86 and 4.05 Å and 1 Fr at 4.21 Å [1 more S at 4.80 Å]", "Ag": "4 S at 2.46 to 2.81 Å [AgS₄, with angles of 81 to 123°]", "As": "4 S at 2.16 to 2.20 Å [AsS₄ tetrahedron]", "S1 and S4": "1 As at 2.18 to 2.19 Å, 1 Ag at 2.46 to 2.60 Å (As–S–Ag 88 to 113°) and 4 Fr at 3.46 to 3.84 Å", "S2": "1 As at 2.16 Å and 6 Fr at 3.63 to 4.31 Å", "S3": "1 As at 2.20 Å, 2 Ag at 2.53 and 2.81 Å and 3 Fr (1 at 3.57, 1 at 3.61 and 1 at 3.67 Å)"}, "shortest_distances_of_other_pairs_Å": {"Ag–Ag": 3.45, "Fr–As": 4.18}, "lowest_mixture_of_other_formulas": [{"formula": "Fr3AsS4", "space_group": "Pnma", "share_of_atoms": 0.542, "formation_energy_eV_per_atom": -1.056, "structure_is_by_analogy": true}, {"formula": "FrAg2AsS3", "space_group": "P2_1/c", "share_of_atoms": 0.304, "formation_energy_eV_per_atom": -0.518, "structure_is_by_analogy": true}, {"formula": "AgS2", "space_group": "Pa-3", "share_of_atoms": 0.115, "formation_energy_eV_per_atom": -0.093, "structure_is_by_analogy": true}, {"formula": "Fr2As8S13", "space_group": "Pbcn", "share_of_atoms": 0.04, "formation_energy_eV_per_atom": -0.402, "structure_is_by_analogy": true}], "energy_above_that_mixture_meV_per_atom": -8}, "notes_on_the_results": {"notes": ["DFT reaches this structure both by itself and after a learned potential has taken the relaxation's first steps. No distortion of lower symmetry was looked for, except any that an order of spins or orbitals brings, so the crystal may be unstable against one.", "Through its 4 S, Ag shares edges with 1 Ag and 1 As, and corners with 2 As. Through its 4 S, As shares an edge with 1 Ag, and corners with 2 Ag. That count leaves out Fr.", "The formation energy is relative to bcc Fr (a calculated form, as the solid has never been made), fcc Ag, grey As and orthorhombic S₈.", "The relaxed crystal is itself among the listed phases, one built by analogy with a form of Cs₂AgAsS₄.", "No moments survive from a start with parallel spins.", "The band gap is indirect, from the zone-boundary point k = (0.5, 0, 0) to Γ. The least direct gap lies at Γ. Here k is in the reciprocal axes of the conventional cell."]}, "run_times": {"relaxation_and_ground_state": ["The learned potential PET-MAD, first guess at the structure, which DFT may not use (16 atoms): 11 s on 4 vCPUs (AMD EPYC).", "r²SCAN+rVV10 single point, 3 runs (16 atoms): from 24 s (90 k-points) to 55 s (18 k-points, spin-polarised) on 16 vCPUs, summing to 2.1 min.", "r²SCAN+rVV10 single point (16 atoms, 18 k-points): 92 s on 4 vCPUs (Intel Xeon).", "r²SCAN+rVV10 relaxation, 2 runs (16 atoms): 80 s (18 k-points, 6 steps) and 2.1 min (24 k-points, 7 steps) on 16 vCPUs (Intel Xeon).", "r²SCAN+rVV10 single point with band energies, 2 runs (16 atoms, 24 k-points): 13 s (bands at 14 k-points) and 48 s (bands at 91 k-points) on 16 vCPUs.", "r²SCAN+rVV10+SOC single point with band energies (16 atoms, 18 k-points, bands at 11 k-points): 2.8 min on 16 vCPUs (Intel Xeon).", "Together these used 2.6 vCPU-hours."]}}